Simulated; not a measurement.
{"series": "Thermal ALD from Mo(CO)6 and (CH3)3CNH2", "what_changes": "the film or its face", "about": "These values are gathered from the members' own records, and the series may have further members that aren't given here. A pair of members is compared in the methods that have both. The methods disagree on it if two put it in opposite orders, each by more than any stated margin, and it's otherwise too close to tell if one is within that margin. Signs are counted likewise. A percentage is null where the mean size is within the margin. Agreement between methods doesn't show that they're right.", "quantities": [{"quantity": "the lowest temperature at which the precursor by itself goes on depositing its metal, or a carbide, nitride, oxide or phosphide of it, in K", "methods_and_checks": ["Our own mean-field simulations of thermal ALD on one face of the film, every 25 °C from 50 to 650 °C, with rate constants from plane-wave DFT: rev-vdW-DF2's structures and vibrations, and each functional's single points. Doses are 10 Pa of the precursor for 2 s and 100 Pa of each co-reactant for 10 s. optB88-vdW is close kin to rev-vdW-DF2, and RPBE has no dispersion, which can give a molecule a false barrier to landing. The model has only the film's own surface and buries free carbon only where a quantity says so, so it can miss the decomposition that ends a real window. It assumes that by-products never return, so that an uphill cycle can run, that a dose of Si or B limits itself, and that just one layer of a compound film can react in a cycle, and mixes freely. It also assumes that H and a co-reactant's own species don't crowd the precursor's, though in DFT's layers they do. Many windows rest on that, so a note gives rev-vdW-DF2's value with shared crowding where it differs. Each cycle has its own list of steps, whose choice can change a carbon-bearing precursor's growth hundreds of times, and decide whether there is any. A full layer can jam, since a step's products need their whole size in it, which can give a false lack of growth. Growth can be very sensitive to those sizes: making one residue 7% smaller cut one cycle's a hundredfold, and giving fragments that differ only in H their own sizes, in place of one, moved some onsets by over 200 K, in several functionals alike. Growth counts as the film's where it's near its composition, the precursor doesn't go on depositing with its residues, and no one foreign solid stays favoured, with over one atom a nm² of its foreign elements on the face, through all the doses (in unlimited growth, the precursor's) of the last cycle, or of most of the last ones where they swing. One usually is after some dose, so a real film may be impure. Growth doesn't count as self-limited where a longer dose of the precursor, or of a co-reactant with Al or Zn, was found to raise the deposit steeply, to several layers. All four functionals put every checked deposition from a halide, a carbonyl or RuO4 too far uphill, by about half of its enthalpy's mean size, so a lack of growth, or etching, may be false even where they agree. This model missed our pass mark against published processes (70% of each outcome right, and temperatures within 50 K, better than guessing their median and 75% in order). So did an earlier version, whose cases guided its changes. It ran at its own doses, on flat faces, and is fitted to no case, but wasn't built blind to any. Growth counted, self-limited or not, at any temperature that the paper tried, unless one foreign solid stayed favoured. The figures are rev-vdW-DF2's. Its new cases are too few for a pass. Of 6 processes that grew the metal, it grew it in 3, but all of those are just old cases with one more dose. In 6 that grew an oxide or a nitride, it grew no metal, but nothing else either. For 7 precursors, its temperatures of decomposition were a mean 219 K from the published ones (42% of the absolute temperature; +162 K with its sign), or 120 K (23%; +40 K) if their carbon can become graphite, against 85 K for guessing their median. Many of the published ones are only upper bounds, and one is disputed. On the old cases, which are no test of the changes, it grew the metal in 19 of the 24 that did (RPBE in 4, and rev-vdW-DF2 in 2 if every adsorbate crowds every other), and wrongly in 3 of the 11 that didn't. It was off by 78 K (16%; +58 K) in 18 lowest reported temperatures of growth, against 47 K for guessing, and by 267 K (50%; +255 K) in 8 of decomposition, or 126 K (24%; +37 K) with graphite, against 86 K. Temperatures outside 50 to 650 °C count as those ends, and without graphite 9 of the 15 precursors didn't decompose below 650 °C. Most of the processes that grew the metal burn the ligands of Ru, Rh or Ir, and none confirms the model's growth from a chloride, or of a silicide or an aluminide. The model also missed our pass mark on published processes for Co, Cu, Ni, Pt, W and four nitrides, with no silicide or aluminide among them. They were listed beforehand, but the model was then changed after runs on closely related cycles, and a few weren't calculated. In rev-vdW-DF2 it grew the metal in 13 of 15 that did (7 if every adsorbate crowds every other, and 4 in RPBE), though two of those were only a Cu precursor's own decomposition. The count stayed at 13 until more of nitrogen's steps were added, which made it 14, but that came after these results had been seen, so the gain is no test. It grew the metal in just 2 of 12 more that had been set aside as poorer tests. It grew a conducting nitride in 2 of 10 that did, and only from 450 °C. Of 28 that gave an oxide, another nitride or nothing, it wrongly grew the conductor in 11 (4 with that crowding), and nothing in 14. With O₂ or O₃ as the only co-reactant, all 12 processes of Co, Cu, Ni and W really gave oxides, but it gave the metal in 7. It was off by a mean 122 K (23% of the absolute temperature; +89 K with its sign) in 11 lowest reported temperatures of growth, most of all on the nitrides, against 79 K for guessing their median. In 11 temperatures of decomposition, many only bounds and none on Cu or Ni, it was off by 264 K (51%; +264 K), or 135 K (26%; +84 K) with graphite, against 66 K. Those figures count as 650 °C the 2 that didn't grow below that, and the 7 that didn't decompose (1 with graphite)."], "members": [{"member": "Mo(110)", "note": "Perhaps lower in RPBE. The precursor's carbon has no sink in the model's main runs, so any that stays shuts the face, and limits the growth by assumption. A lack of deposition by the precursor alone, or a window's upper end, is therefore no sign that it's stable. In the other limit, if its carbon can also become graphite with no barrier, which may be too easy, the precursor alone first goes on depositing at 125 °C in rev-vdW-DF2. Only bare C atoms and chains become graphite, so any other fragments can jam the face, and delay that by over 100 K.", "rev-vdW-DF2": 398.0, "r²SCAN+rVV10": 423.0, "optB88-vdW": 398.0, "RPBE": 323.0}, {"member": "β-Mo₂N(001)", "note": "With shared crowding, 473 K. On a nitride the model has only some of the states through which a real cycle may run, and the metal has to lose its halogens and organic ligands before it joins the film. That can decide the outcome, so a lack of growth may be false. Any metal from the precursor by itself grows at this compound face's rates, though it would soon cover the face, so such growth may be false. The precursor's carbon has no sink in the model's main runs, so any that stays shuts the face, and limits the growth by assumption. A lack of deposition by the precursor alone, or a window's upper end, is therefore no sign that it's stable. In the other limit, if its carbon can also become graphite with no barrier, which may be too easy, the precursor alone first goes on depositing at 225 °C in rev-vdW-DF2. Only bare C atoms and chains become graphite, so any other fragments can jam the face, and delay that by over 100 K.", "rev-vdW-DF2": 523.0, "r²SCAN+rVV10": 523.0, "optB88-vdW": 448.0, "RPBE": 423.0}], "agreement": {"margin": 25.0, "all methods but RPBE": {"on_each_member's_sign": {"agree": 2, "disagree": 0}, "on_each_pair's_order": {"agree": 1, "disagree": 0}}, "all methods": {"on_each_member's_sign": {"agree": 2, "disagree": 0}, "on_each_pair's_order": {"agree": 1, "disagree": 0}}, "r²SCAN+rVV10 against rev-vdW-DF2": {"on_each_member's_sign": {"agree": 2, "disagree": 0}, "on_each_pair's_order": {"agree": 1, "disagree": 0}, "mean_difference": 12.5, "mean_absolute_difference_as_percent_of_the_mean_size": 2.7, "mean_absolute_difference_in_changes_between_members_as_percent_of_their_mean_size": 20.0}, "optB88-vdW against rev-vdW-DF2": {"on_each_member's_sign": {"agree": 2, "disagree": 0}, "on_each_pair's_order": {"agree": 1, "disagree": 0}, "mean_difference": -37.5, "mean_absolute_difference_as_percent_of_the_mean_size": 8.1, "mean_absolute_difference_in_changes_between_members_as_percent_of_their_mean_size": 60.0}, "RPBE against rev-vdW-DF2": {"on_each_member's_sign": {"agree": 2, "disagree": 0}, "on_each_pair's_order": {"agree": 1, "disagree": 0}, "mean_difference": -87.5, "mean_absolute_difference_as_percent_of_the_mean_size": 19.0, "mean_absolute_difference_in_changes_between_members_as_percent_of_their_mean_size": 20.0}}}, {"quantity": "the lowest temperature at which one dose of the precursor by itself leaves a C atom a nm² in broken ligands, in K", "methods_and_checks": ["Our own mean-field simulations of thermal ALD on one face of the film, every 25 °C from 50 to 650 °C, with rate constants from plane-wave DFT: rev-vdW-DF2's structures and vibrations, and each functional's single points. Doses are 10 Pa of the precursor for 2 s and 100 Pa of each co-reactant for 10 s. optB88-vdW is close kin to rev-vdW-DF2, and RPBE has no dispersion, which can give a molecule a false barrier to landing. The model has only the film's own surface and buries free carbon only where a quantity says so, so it can miss the decomposition that ends a real window. It assumes that by-products never return, so that an uphill cycle can run, that a dose of Si or B limits itself, and that just one layer of a compound film can react in a cycle, and mixes freely. It also assumes that H and a co-reactant's own species don't crowd the precursor's, though in DFT's layers they do. Many windows rest on that, so a note gives rev-vdW-DF2's value with shared crowding where it differs. Each cycle has its own list of steps, whose choice can change a carbon-bearing precursor's growth hundreds of times, and decide whether there is any. A full layer can jam, since a step's products need their whole size in it, which can give a false lack of growth. Growth can be very sensitive to those sizes: making one residue 7% smaller cut one cycle's a hundredfold, and giving fragments that differ only in H their own sizes, in place of one, moved some onsets by over 200 K, in several functionals alike. Growth counts as the film's where it's near its composition, the precursor doesn't go on depositing with its residues, and no one foreign solid stays favoured, with over one atom a nm² of its foreign elements on the face, through all the doses (in unlimited growth, the precursor's) of the last cycle, or of most of the last ones where they swing. One usually is after some dose, so a real film may be impure. Growth doesn't count as self-limited where a longer dose of the precursor, or of a co-reactant with Al or Zn, was found to raise the deposit steeply, to several layers. All four functionals put every checked deposition from a halide, a carbonyl or RuO4 too far uphill, by about half of its enthalpy's mean size, so a lack of growth, or etching, may be false even where they agree. This model missed our pass mark against published processes (70% of each outcome right, and temperatures within 50 K, better than guessing their median and 75% in order). So did an earlier version, whose cases guided its changes. It ran at its own doses, on flat faces, and is fitted to no case, but wasn't built blind to any. Growth counted, self-limited or not, at any temperature that the paper tried, unless one foreign solid stayed favoured. The figures are rev-vdW-DF2's. Its new cases are too few for a pass. Of 6 processes that grew the metal, it grew it in 3, but all of those are just old cases with one more dose. In 6 that grew an oxide or a nitride, it grew no metal, but nothing else either. For 7 precursors, its temperatures of decomposition were a mean 219 K from the published ones (42% of the absolute temperature; +162 K with its sign), or 120 K (23%; +40 K) if their carbon can become graphite, against 85 K for guessing their median. Many of the published ones are only upper bounds, and one is disputed. On the old cases, which are no test of the changes, it grew the metal in 19 of the 24 that did (RPBE in 4, and rev-vdW-DF2 in 2 if every adsorbate crowds every other), and wrongly in 3 of the 11 that didn't. It was off by 78 K (16%; +58 K) in 18 lowest reported temperatures of growth, against 47 K for guessing, and by 267 K (50%; +255 K) in 8 of decomposition, or 126 K (24%; +37 K) with graphite, against 86 K. Temperatures outside 50 to 650 °C count as those ends, and without graphite 9 of the 15 precursors didn't decompose below 650 °C. Most of the processes that grew the metal burn the ligands of Ru, Rh or Ir, and none confirms the model's growth from a chloride, or of a silicide or an aluminide. The model also missed our pass mark on published processes for Co, Cu, Ni, Pt, W and four nitrides, with no silicide or aluminide among them. They were listed beforehand, but the model was then changed after runs on closely related cycles, and a few weren't calculated. In rev-vdW-DF2 it grew the metal in 13 of 15 that did (7 if every adsorbate crowds every other, and 4 in RPBE), though two of those were only a Cu precursor's own decomposition. The count stayed at 13 until more of nitrogen's steps were added, which made it 14, but that came after these results had been seen, so the gain is no test. It grew the metal in just 2 of 12 more that had been set aside as poorer tests. It grew a conducting nitride in 2 of 10 that did, and only from 450 °C. Of 28 that gave an oxide, another nitride or nothing, it wrongly grew the conductor in 11 (4 with that crowding), and nothing in 14. With O₂ or O₃ as the only co-reactant, all 12 processes of Co, Cu, Ni and W really gave oxides, but it gave the metal in 7. It was off by a mean 122 K (23% of the absolute temperature; +89 K with its sign) in 11 lowest reported temperatures of growth, most of all on the nitrides, against 79 K for guessing their median. In 11 temperatures of decomposition, many only bounds and none on Cu or Ni, it was off by 264 K (51%; +264 K), or 135 K (26%; +84 K) with graphite, against 66 K. Those figures count as 650 °C the 2 that didn't grow below that, and the 7 that didn't decompose (1 with graphite)."], "members": [{"member": "Mo(110)", "note": "The precursor's carbon has no sink in the model's main runs, so any that stays shuts the face, and limits the growth by assumption. A lack of deposition by the precursor alone, or a window's upper end, is therefore no sign that it's stable. In the other limit, if its carbon can also become graphite with no barrier, which may be too easy, the precursor alone first goes on depositing at 125 °C in rev-vdW-DF2. Only bare C atoms and chains become graphite, so any other fragments can jam the face, and delay that by over 100 K.", "rev-vdW-DF2": 473.0, "r²SCAN+rVV10": 523.0, "optB88-vdW": 448.0, "RPBE": 398.0}, {"member": "β-Mo₂N(001)", "note": "With shared crowding, 748 K. On a nitride the model has only some of the states through which a real cycle may run, and the metal has to lose its halogens and organic ligands before it joins the film. That can decide the outcome, so a lack of growth may be false. Any metal from the precursor by itself grows at this compound face's rates, though it would soon cover the face, so such growth may be false. The precursor's carbon has no sink in the model's main runs, so any that stays shuts the face, and limits the growth by assumption. A lack of deposition by the precursor alone, or a window's upper end, is therefore no sign that it's stable. In the other limit, if its carbon can also become graphite with no barrier, which may be too easy, the precursor alone first goes on depositing at 225 °C in rev-vdW-DF2. Only bare C atoms and chains become graphite, so any other fragments can jam the face, and delay that by over 100 K.", "rev-vdW-DF2": 498.0, "r²SCAN+rVV10": 523.0, "optB88-vdW": 448.0, "RPBE": 548.0}], "agreement": {"margin": 25.0, "all methods but RPBE": {"on_each_member's_sign": {"agree": 2, "disagree": 0}, "on_each_pair's_order": {"agree": 0, "disagree": 0, "too_close_to_tell": 1}}, "all methods": {"on_each_member's_sign": {"agree": 2, "disagree": 0}, "on_each_pair's_order": {"agree": 0, "disagree": 0, "too_close_to_tell": 1}}, "r²SCAN+rVV10 against rev-vdW-DF2": {"on_each_member's_sign": {"agree": 2, "disagree": 0}, "on_each_pair's_order": {"agree": 0, "disagree": 0, "too_close_to_tell": 1}, "mean_difference": 37.5, "mean_absolute_difference_as_percent_of_the_mean_size": 7.7, "mean_absolute_difference_in_changes_between_members_as_percent_of_their_mean_size": null}, "optB88-vdW against rev-vdW-DF2": {"on_each_member's_sign": {"agree": 2, "disagree": 0}, "on_each_pair's_order": {"agree": 0, "disagree": 0, "too_close_to_tell": 1}, "mean_difference": -37.5, "mean_absolute_difference_as_percent_of_the_mean_size": 7.7, "mean_absolute_difference_in_changes_between_members_as_percent_of_their_mean_size": null}, "RPBE against rev-vdW-DF2": {"on_each_member's_sign": {"agree": 2, "disagree": 0}, "on_each_pair's_order": {"agree": 0, "disagree": 0, "too_close_to_tell": 1}, "mean_difference": -12.5, "mean_absolute_difference_as_percent_of_the_mean_size": 12.9, "mean_absolute_difference_in_changes_between_members_as_percent_of_their_mean_size": null}}}, {"quantity": "the lowest temperature at which the precursor by itself goes on depositing if its carbon can also become graphite with no barrier, in K", "methods_and_checks": ["Our own mean-field simulations of thermal ALD on one face of the film, every 25 °C from 50 to 650 °C, with rate constants from plane-wave DFT: rev-vdW-DF2's structures and vibrations, and each functional's single points. Doses are 10 Pa of the precursor for 2 s and 100 Pa of each co-reactant for 10 s. optB88-vdW is close kin to rev-vdW-DF2, and RPBE has no dispersion, which can give a molecule a false barrier to landing. The model has only the film's own surface and buries free carbon only where a quantity says so, so it can miss the decomposition that ends a real window. It assumes that by-products never return, so that an uphill cycle can run, that a dose of Si or B limits itself, and that just one layer of a compound film can react in a cycle, and mixes freely. It also assumes that H and a co-reactant's own species don't crowd the precursor's, though in DFT's layers they do. Many windows rest on that, so a note gives rev-vdW-DF2's value with shared crowding where it differs. Each cycle has its own list of steps, whose choice can change a carbon-bearing precursor's growth hundreds of times, and decide whether there is any. A full layer can jam, since a step's products need their whole size in it, which can give a false lack of growth. Growth can be very sensitive to those sizes: making one residue 7% smaller cut one cycle's a hundredfold, and giving fragments that differ only in H their own sizes, in place of one, moved some onsets by over 200 K, in several functionals alike. Growth counts as the film's where it's near its composition, the precursor doesn't go on depositing with its residues, and no one foreign solid stays favoured, with over one atom a nm² of its foreign elements on the face, through all the doses (in unlimited growth, the precursor's) of the last cycle, or of most of the last ones where they swing. One usually is after some dose, so a real film may be impure. Growth doesn't count as self-limited where a longer dose of the precursor, or of a co-reactant with Al or Zn, was found to raise the deposit steeply, to several layers. All four functionals put every checked deposition from a halide, a carbonyl or RuO4 too far uphill, by about half of its enthalpy's mean size, so a lack of growth, or etching, may be false even where they agree. This model missed our pass mark against published processes (70% of each outcome right, and temperatures within 50 K, better than guessing their median and 75% in order). So did an earlier version, whose cases guided its changes. It ran at its own doses, on flat faces, and is fitted to no case, but wasn't built blind to any. Growth counted, self-limited or not, at any temperature that the paper tried, unless one foreign solid stayed favoured. The figures are rev-vdW-DF2's. Its new cases are too few for a pass. Of 6 processes that grew the metal, it grew it in 3, but all of those are just old cases with one more dose. In 6 that grew an oxide or a nitride, it grew no metal, but nothing else either. For 7 precursors, its temperatures of decomposition were a mean 219 K from the published ones (42% of the absolute temperature; +162 K with its sign), or 120 K (23%; +40 K) if their carbon can become graphite, against 85 K for guessing their median. Many of the published ones are only upper bounds, and one is disputed. On the old cases, which are no test of the changes, it grew the metal in 19 of the 24 that did (RPBE in 4, and rev-vdW-DF2 in 2 if every adsorbate crowds every other), and wrongly in 3 of the 11 that didn't. It was off by 78 K (16%; +58 K) in 18 lowest reported temperatures of growth, against 47 K for guessing, and by 267 K (50%; +255 K) in 8 of decomposition, or 126 K (24%; +37 K) with graphite, against 86 K. Temperatures outside 50 to 650 °C count as those ends, and without graphite 9 of the 15 precursors didn't decompose below 650 °C. Most of the processes that grew the metal burn the ligands of Ru, Rh or Ir, and none confirms the model's growth from a chloride, or of a silicide or an aluminide. The model also missed our pass mark on published processes for Co, Cu, Ni, Pt, W and four nitrides, with no silicide or aluminide among them. They were listed beforehand, but the model was then changed after runs on closely related cycles, and a few weren't calculated. In rev-vdW-DF2 it grew the metal in 13 of 15 that did (7 if every adsorbate crowds every other, and 4 in RPBE), though two of those were only a Cu precursor's own decomposition. The count stayed at 13 until more of nitrogen's steps were added, which made it 14, but that came after these results had been seen, so the gain is no test. It grew the metal in just 2 of 12 more that had been set aside as poorer tests. It grew a conducting nitride in 2 of 10 that did, and only from 450 °C. Of 28 that gave an oxide, another nitride or nothing, it wrongly grew the conductor in 11 (4 with that crowding), and nothing in 14. With O₂ or O₃ as the only co-reactant, all 12 processes of Co, Cu, Ni and W really gave oxides, but it gave the metal in 7. It was off by a mean 122 K (23% of the absolute temperature; +89 K with its sign) in 11 lowest reported temperatures of growth, most of all on the nitrides, against 79 K for guessing their median. In 11 temperatures of decomposition, many only bounds and none on Cu or Ni, it was off by 264 K (51%; +264 K), or 135 K (26%; +84 K) with graphite, against 66 K. Those figures count as 650 °C the 2 that didn't grow below that, and the 7 that didn't decompose (1 with graphite)."], "members": [{"member": "Mo(110)", "note": "Perhaps lower in RPBE. The precursor's carbon has no sink in the model's main runs, so any that stays shuts the face, and limits the growth by assumption. A lack of deposition by the precursor alone, or a window's upper end, is therefore no sign that it's stable. In the other limit, if its carbon can also become graphite with no barrier, which may be too easy, the precursor alone first goes on depositing at 125 °C in rev-vdW-DF2. Only bare C atoms and chains become graphite, so any other fragments can jam the face, and delay that by over 100 K.", "rev-vdW-DF2": 398.0, "r²SCAN+rVV10": 423.0, "optB88-vdW": 398.0, "RPBE": 323.0}, {"member": "β-Mo₂N(001)", "note": "With shared crowding, 473 K. On a nitride the model has only some of the states through which a real cycle may run, and the metal has to lose its halogens and organic ligands before it joins the film. That can decide the outcome, so a lack of growth may be false. Any metal from the precursor by itself grows at this compound face's rates, though it would soon cover the face, so such growth may be false. The precursor's carbon has no sink in the model's main runs, so any that stays shuts the face, and limits the growth by assumption. A lack of deposition by the precursor alone, or a window's upper end, is therefore no sign that it's stable. In the other limit, if its carbon can also become graphite with no barrier, which may be too easy, the precursor alone first goes on depositing at 225 °C in rev-vdW-DF2. Only bare C atoms and chains become graphite, so any other fragments can jam the face, and delay that by over 100 K.", "rev-vdW-DF2": 498.0, "r²SCAN+rVV10": 523.0, "optB88-vdW": 448.0, "RPBE": 423.0}], "agreement": {"margin": 25.0, "all methods but RPBE": {"on_each_member's_sign": {"agree": 2, "disagree": 0}, "on_each_pair's_order": {"agree": 1, "disagree": 0}}, "all methods": {"on_each_member's_sign": {"agree": 2, "disagree": 0}, "on_each_pair's_order": {"agree": 1, "disagree": 0}}, "r²SCAN+rVV10 against rev-vdW-DF2": {"on_each_member's_sign": {"agree": 2, "disagree": 0}, "on_each_pair's_order": {"agree": 1, "disagree": 0}, "mean_difference": 25.0, "mean_absolute_difference_as_percent_of_the_mean_size": 5.6, "mean_absolute_difference_in_changes_between_members_as_percent_of_their_mean_size": 0.0}, "optB88-vdW against rev-vdW-DF2": {"on_each_member's_sign": {"agree": 2, "disagree": 0}, "on_each_pair's_order": {"agree": 1, "disagree": 0}, "mean_difference": -25.0, "mean_absolute_difference_as_percent_of_the_mean_size": 5.6, "mean_absolute_difference_in_changes_between_members_as_percent_of_their_mean_size": 50.0}, "RPBE against rev-vdW-DF2": {"on_each_member's_sign": {"agree": 2, "disagree": 0}, "on_each_pair's_order": {"agree": 1, "disagree": 0}, "mean_difference": -75.0, "mean_absolute_difference_as_percent_of_the_mean_size": 16.7, "mean_absolute_difference_in_changes_between_members_as_percent_of_their_mean_size": 0.0}}}, {"quantity": "the width of the film's window of self-limited growth up to 400 °C, in K (25 for each temperature in it)", "methods_and_checks": ["Our own mean-field simulations of thermal ALD on one face of the film, every 25 °C from 50 to 650 °C, with rate constants from plane-wave DFT: rev-vdW-DF2's structures and vibrations, and each functional's single points. Doses are 10 Pa of the precursor for 2 s and 100 Pa of each co-reactant for 10 s. optB88-vdW is close kin to rev-vdW-DF2, and RPBE has no dispersion, which can give a molecule a false barrier to landing. The model has only the film's own surface and buries free carbon only where a quantity says so, so it can miss the decomposition that ends a real window. It assumes that by-products never return, so that an uphill cycle can run, that a dose of Si or B limits itself, and that just one layer of a compound film can react in a cycle, and mixes freely. It also assumes that H and a co-reactant's own species don't crowd the precursor's, though in DFT's layers they do. Many windows rest on that, so a note gives rev-vdW-DF2's value with shared crowding where it differs. Each cycle has its own list of steps, whose choice can change a carbon-bearing precursor's growth hundreds of times, and decide whether there is any. A full layer can jam, since a step's products need their whole size in it, which can give a false lack of growth. Growth can be very sensitive to those sizes: making one residue 7% smaller cut one cycle's a hundredfold, and giving fragments that differ only in H their own sizes, in place of one, moved some onsets by over 200 K, in several functionals alike. Growth counts as the film's where it's near its composition, the precursor doesn't go on depositing with its residues, and no one foreign solid stays favoured, with over one atom a nm² of its foreign elements on the face, through all the doses (in unlimited growth, the precursor's) of the last cycle, or of most of the last ones where they swing. One usually is after some dose, so a real film may be impure. Growth doesn't count as self-limited where a longer dose of the precursor, or of a co-reactant with Al or Zn, was found to raise the deposit steeply, to several layers. All four functionals put every checked deposition from a halide, a carbonyl or RuO4 too far uphill, by about half of its enthalpy's mean size, so a lack of growth, or etching, may be false even where they agree. This model missed our pass mark against published processes (70% of each outcome right, and temperatures within 50 K, better than guessing their median and 75% in order). So did an earlier version, whose cases guided its changes. It ran at its own doses, on flat faces, and is fitted to no case, but wasn't built blind to any. Growth counted, self-limited or not, at any temperature that the paper tried, unless one foreign solid stayed favoured. The figures are rev-vdW-DF2's. Its new cases are too few for a pass. Of 6 processes that grew the metal, it grew it in 3, but all of those are just old cases with one more dose. In 6 that grew an oxide or a nitride, it grew no metal, but nothing else either. For 7 precursors, its temperatures of decomposition were a mean 219 K from the published ones (42% of the absolute temperature; +162 K with its sign), or 120 K (23%; +40 K) if their carbon can become graphite, against 85 K for guessing their median. Many of the published ones are only upper bounds, and one is disputed. On the old cases, which are no test of the changes, it grew the metal in 19 of the 24 that did (RPBE in 4, and rev-vdW-DF2 in 2 if every adsorbate crowds every other), and wrongly in 3 of the 11 that didn't. It was off by 78 K (16%; +58 K) in 18 lowest reported temperatures of growth, against 47 K for guessing, and by 267 K (50%; +255 K) in 8 of decomposition, or 126 K (24%; +37 K) with graphite, against 86 K. Temperatures outside 50 to 650 °C count as those ends, and without graphite 9 of the 15 precursors didn't decompose below 650 °C. Most of the processes that grew the metal burn the ligands of Ru, Rh or Ir, and none confirms the model's growth from a chloride, or of a silicide or an aluminide. The model also missed our pass mark on published processes for Co, Cu, Ni, Pt, W and four nitrides, with no silicide or aluminide among them. They were listed beforehand, but the model was then changed after runs on closely related cycles, and a few weren't calculated. In rev-vdW-DF2 it grew the metal in 13 of 15 that did (7 if every adsorbate crowds every other, and 4 in RPBE), though two of those were only a Cu precursor's own decomposition. The count stayed at 13 until more of nitrogen's steps were added, which made it 14, but that came after these results had been seen, so the gain is no test. It grew the metal in just 2 of 12 more that had been set aside as poorer tests. It grew a conducting nitride in 2 of 10 that did, and only from 450 °C. Of 28 that gave an oxide, another nitride or nothing, it wrongly grew the conductor in 11 (4 with that crowding), and nothing in 14. With O₂ or O₃ as the only co-reactant, all 12 processes of Co, Cu, Ni and W really gave oxides, but it gave the metal in 7. It was off by a mean 122 K (23% of the absolute temperature; +89 K with its sign) in 11 lowest reported temperatures of growth, most of all on the nitrides, against 79 K for guessing their median. In 11 temperatures of decomposition, many only bounds and none on Cu or Ni, it was off by 264 K (51%; +264 K), or 135 K (26%; +84 K) with graphite, against 66 K. Those figures count as 650 °C the 2 that didn't grow below that, and the 7 that didn't decompose (1 with graphite)."], "members": [{"member": "Mo(110)", "note": "The precursor's carbon has no sink in the model's main runs, so any that stays shuts the face, and limits the growth by assumption. A lack of deposition by the precursor alone, or a window's upper end, is therefore no sign that it's stable. In the other limit, if its carbon can also become graphite with no barrier, which may be too easy, the precursor alone first goes on depositing at 125 °C in rev-vdW-DF2. Only bare C atoms and chains become graphite, so any other fragments can jam the face, and delay that by over 100 K.", "rev-vdW-DF2": 0.0, "r²SCAN+rVV10": 0.0, "optB88-vdW": 0.0, "RPBE": 0.0}, {"member": "β-Mo₂N(001)", "note": "On a nitride the model has only some of the states through which a real cycle may run, and the metal has to lose its halogens and organic ligands before it joins the film. That can decide the outcome, so a lack of growth may be false. In rev-vdW-DF2 a deposit of another composition grows at 225 to 625 °C, which doesn't count as the film. At 225 °C the solids gain 0 N for each Mo. Any metal from the precursor by itself grows at this compound face's rates, though it would soon cover the face, so such growth may be false. The precursor's carbon has no sink in the model's main runs, so any that stays shuts the face, and limits the growth by assumption. A lack of deposition by the precursor alone, or a window's upper end, is therefore no sign that it's stable. In the other limit, if its carbon can also become graphite with no barrier, which may be too easy, the precursor alone first goes on depositing at 225 °C in rev-vdW-DF2. Only bare C atoms and chains become graphite, so any other fragments can jam the face, and delay that by over 100 K.", "rev-vdW-DF2": 0.0, "r²SCAN+rVV10": 0.0, "optB88-vdW": 0.0, "RPBE": 0.0}], "agreement": {"margin": 25.0, "all methods but RPBE": {"on_each_member's_sign": {"agree": 0, "disagree": 0, "too_close_to_tell": 2}, "on_each_pair's_order": {"agree": 0, "disagree": 0, "too_close_to_tell": 1}}, "all methods": {"on_each_member's_sign": {"agree": 0, "disagree": 0, "too_close_to_tell": 2}, "on_each_pair's_order": {"agree": 0, "disagree": 0, "too_close_to_tell": 1}}, "r²SCAN+rVV10 against rev-vdW-DF2": {"on_each_member's_sign": {"agree": 0, "disagree": 0, "too_close_to_tell": 2}, "on_each_pair's_order": {"agree": 0, "disagree": 0, "too_close_to_tell": 1}, "mean_difference": 0.0, "mean_absolute_difference_as_percent_of_the_mean_size": null, "mean_absolute_difference_in_changes_between_members_as_percent_of_their_mean_size": null}, "optB88-vdW against rev-vdW-DF2": {"on_each_member's_sign": {"agree": 0, "disagree": 0, "too_close_to_tell": 2}, "on_each_pair's_order": {"agree": 0, "disagree": 0, "too_close_to_tell": 1}, "mean_difference": 0.0, "mean_absolute_difference_as_percent_of_the_mean_size": null, "mean_absolute_difference_in_changes_between_members_as_percent_of_their_mean_size": null}, "RPBE against rev-vdW-DF2": {"on_each_member's_sign": {"agree": 0, "disagree": 0, "too_close_to_tell": 2}, "on_each_pair's_order": {"agree": 0, "disagree": 0, "too_close_to_tell": 1}, "mean_difference": 0.0, "mean_absolute_difference_as_percent_of_the_mean_size": null, "mean_absolute_difference_in_changes_between_members_as_percent_of_their_mean_size": null}}}]}